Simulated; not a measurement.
{"formula": "Y4GeO8", "space_group": "Pnma", "property": "elastic stiffness", "method": {"name": "r²SCAN, from the stresses under strains of about 1% with the atoms relaxed, at 0 K", "program": "dft", "known_error": "In our tests of r²SCAN on semiconductors and insulators without moments, the bulk modulus was typically 6% from the measured one (167 crystals), and the shear modulus 4%, mostly too high (57)."}, "notes": ["The constants are the independent ones, in Voigt's notation, with x along a and y in the plane of a and b.", "The first three moduli are a polycrystal's, as Hill's means of Reuss's and Voigt's bounds, and they give the sound speeds and the Debye temperature. The hydrostatic bulk modulus is a single crystal's, in the limit of zero pressure. The minimum conductivity is Cahill's estimate of what vibrations alone would carry in the same solid fully disordered, at high temperature, and isn't the crystal's.", "An elastically stable crystal can still have unstable vibrations.", "The remaining notes are on the crystal's structure and ground state.", "The gap in r²SCAN is typically 20 to 30% too narrow, by our tests."], "structure": {"cell": {"a": 18.201, "b": 7.098, "c": 5.438}, "sites": [["Y", "4c", 0.0202, 0.25, 0.0251], ["Y", "4c", 0.2157, 0.25, 0.0289], ["Y", "8d", 0.0975, 0.0067, 0.531], ["Ge", "4c", 0.3205, 0.25, 0.491], ["O", "4c", 0.1215, 0.25, 0.2767], ["O", "4c", 0.1214, 0.25, 0.7764], ["O", "4c", 0.3356, 0.25, 0.8132], ["O", "4c", 0.4016, 0.25, 0.3114], ["O", "8d", 0.0095, 0.5258, 0.2575], ["O", "8d", 0.2261, 0.5557, 0.8645]], "relaxed_in": "r²SCAN", "starting_structure": "a guess, made by putting other elements into another crystal's structure, and relaxing or resizing it with learned potentials"}, "values": {"bulk_modulus_GPa": 132, "shear_modulus_GPa": 58.5, "young_modulus_GPa": 153, "poisson_ratio": 0.31, "elastically_stable": true, "elastic_constants_GPa": {"C11": 147, "C12": 94.1, "C13": 101, "C22": 233, "C23": 91.6, "C33": 283, "C44": 52.4, "C55": 58.8, "C66": 66.4}, "density_g_per_cm3": 5.26, "hydrostatic_bulk_modulus_GPa": 127, "bulk_modulus_bounds_GPa": [127, 137], "shear_modulus_bounds_GPa": [56.3, 60.7], "universal_anisotropy_index": 0.47, "bulk_over_shear_modulus": 2.26, "young_moduli_along_x_y_z_GPa": [92.7, 170, 210], "linear_compressibilities_along_x_y_z_per_TPa": [4.74, 1.89, 1.23], "longitudinal_sound_speed_km_per_s": 6.32, "transverse_sound_speed_km_per_s": 3.33, "mean_sound_speed_km_per_s": 3.73, "debye_temperature_K": 466, "minimum_lattice_thermal_conductivity_W_per_m_K": 1.3}, "measured": ["Measured on Y4GeO8 (phase not stated): density 5.1 g/cm³."], "ground_state": {"method": "r²SCAN", "program": "dft", "energy_above_hull_meV_per_atom": 0, "magnetic_order": "none"}, "run_times": {"this_property": ["r²SCAN relaxation in a fixed cell for the elastic constants, 7 runs (52 atoms, 24 k-points): from 17 s (3 steps) to 43 s (6 steps) on 16 vCPUs (AMD EPYC), summing to 4.0 min."]}}